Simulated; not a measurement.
{"reaction": "In(CH3)2Cl + HCl → In(CH3)Cl2 + CH4", "what": "Protolysis in the gas: the Cl of HCl takes the place of CH3 on In, and that leaves with its H.", "about": "One reaction of two uncharged molecules in the gas. The first is a precursor for atomic layer or chemical vapour deposition, a fragment of one or the product of its earlier exchanges, and the other a co-reactant, etchant, by-product or radical that it may meet. Such reactions run where doses overlap, and are only analogues of those on a surface. The reaction was listed by rule, so the same pair may react faster in another way, and its molecules may never have been made. Each is taken as a monomer, though some, such as BH3 and many of Al's, dimerise. Formulas show which atoms are joined, and no multiple bonds.", "method": {"program": "PySCF 2.15.1, in Gaussian basis sets with density fitting. Elements beyond Kr have scalar-relativistic core potentials, and lighter ones no relativity.", "search": "The learned potential OrbMol-v2 searched each molecule's shapes, conformers and spins. It sought the path from random guesses with the bonds half made, and by drawing the free molecules together, and followed each saddle down on both sides. Isomers of one complex are taken to interconvert freely.", "structures": "The lowest few forms of each molecule and the lowest path's saddles were relaxed in ωB97X-D3(BJ), in def2-TZVP with def2-SVP on C and H. So were that path's intermediates, and the reactants' complex and the deepest one where the potential binds them by over 34 kJ/mol, in one whole spin. That functional also gave the harmonic vibrations (by finite differences), the dipoles, the Mayer bond orders and the Hirshfeld charges, whose free atoms are spherical, spin-restricted Hartree–Fock ones.", "energies": "Single points on those structures in def2-TZVPD, with no counterpoise correction. ωB97M-V is the main method, and each molecule has the spin that is lowest in it. Open shells are unrestricted, and so is a singlet saddle, pair's complex or molecule with a partly filled d shell, where ωB97X-D3(BJ) finds that lower. Those states were tested for stability only in that functional, from which the others start. The d⁰ molecules of Cr, Ru and Os were tested too, unless a doubt says otherwise, but are taken as open shells only where all four functionals prefer that by 8 kJ/mol or more, since exact exchange favours it. Other singlet molecules are restricted and untested. r²SCAN has no exact exchange, and usually puts barriers too low. Spin–orbit coupling is left out, but for the levels of free O, OH and halogen atoms, which are from separate first-order PBE0 runs in our DFT code.", "CCSD(T)": "On restricted Hartree–Fock orbitals with a frozen core, in def2-TZVPP, plus MP2's change on going to def2-QZVPP. It isn't extrapolated to a complete basis. Transition metals' outer s and p shells, and the d shells of Ga to Br and In to I, are correlated in these valence bases with no counterpoise correction, which overbinds their saddles and complexes (by up to 26 kJ/mol, or 39%, in a few tests in MP2).", "thermal_terms": "Ideal gases at 1 bar, of rigid rotors with unscaled harmonic vibrations, each in one conformer. The entropy of modes under about 100 cm⁻¹ is damped by Grimme's formula. All the methods share these terms.", "rates": "Transition-state theory from the free reactants over each saddle, with Eckart's tunnelling. That is in series with their meeting, as hard spheres 5 Å across, and with the products' parting, by detailed balance with such a meeting (or for a single product, with its falling apart at kT/h). They're forward rates, in the limit of high pressure, with any complex in a steady state. An error of 10 kJ/mol changes one eightfold at 300 °C. The shared entropies' error can be tenfold too, and isn't in the spread."}, "known_errors": ["Against measurements on small molecules, ωB97M-V missed three of our five marks. Its reaction enthalpies are off by 7 kJ/mol on average (8%) in 27 cases with no transition metal, which passed, and by 20 (24%) in 14 with one, which missed. Its 16 rates of abstraction are off threefold on average, which passed. Its 12 other rates are off twentyfold, and their changes between like cases by 106%, which missed. The worst are its only two of transition metals: Ti(NMe2)4 with NH3 is ten million times too slow, for no known reason, and Fe(CO)4 with H2, which changes spin, 20,000 times too fast. Its 20 activation energies are off by 7 kJ/mol (42%), which missed. In that order CCSD(T), which lacks that Ti case, is off by 6%, 16%, elevenfold, eightfold and 21%. Four more cases have no calculated rate. Nearly all the rates are of silanes and germanes, and none is of Mo, W, Ru, Rh or Ir, nor of an exchange between centres, a silylation, an addition to an oxo or a transfer of O.", "In 47 random cases with a rate, most of them small, a separate search from other random starts gave one over ten times higher in 1 (2%), by 300,000 times, and over ten times lower in 2.", "DFT refines only the potential's lowest saddle for a stage, unless that fails. "], "molecules": {"In(CH3)2Cl": {"spin": "singlet", "reacting_bonds": ["In–C 2.12 Å, order 1.06"], "charges_e": ["In +0.62"], "dipole_D": 3.84, "symmetry_number": 2}, "HCl": {"spin": "singlet", "reacting_bonds": ["H–Cl 1.28 Å, order 0.99"], "dipole_D": 1.26, "symmetry_number": 1}, "In(CH3)Cl2": {"spin": "singlet", "reacting_bonds": ["In–Cl 2.31 Å, order 1.00"], "charges_e": ["In +0.64"], "dipole_D": 3.75, "symmetry_number": 2}, "CH4": {"spin": "singlet", "reacting_bonds": ["H–C 1.10 Å, order 1.00"], "dipole_D": 0.0, "symmetry_number": 12}}, "reaction_enthalpy_at_298_K_kJ_mol": {"ωB97M-V": -129.6, "PW6B95-D3(BJ)": -135.3, "PBE0-D3(BJ)": -130.4, "r²SCAN-D4": -135.0, "CCSD(T)": -127.4, "range": "7.9 kJ/mol, 6% of their mean size", "signs": "agree"}, "of_which_zero_point_kJ_mol": 9.5, "reaction_entropy_at_298_K_J_mol_K": -10.3, "ωB97M-V_reaction_free_energy_at_1_bar_kJ_mol": {"100 °C": -125.8, "200 °C": -124.8, "300 °C": -123.6, "400 °C": -122.2}, "paths": [{"whole_spin": "singlet", "tries": 192, "path": "The lowest found. A lower one may exist.", "stages": [{"saddle_between": "the reactants' complex and the products' complex, by descents in DFT", "imaginary_mode_cm-1": "1062i", "enthalpy_over_the_free_reactants_at_298_K_kJ_mol": {"ωB97M-V": 37.1, "PW6B95-D3(BJ)": 34.7, "PBE0-D3(BJ)": 23.6, "r²SCAN-D4": 16.1, "CCSD(T)": 37.5, "range": "21.4 kJ/mol, 72% of their mean size", "signs": "agree"}, "of_which_zero_point_kJ_mol": -0.6, "entropy_at_298_K_J_mol_K": -136.2, "parting": ["In–C 2.26 Å, order 0.71", "H–Cl 1.49 Å, order 0.56"], "forming": ["In–Cl 2.65 Å, order 0.42", "H–C 1.56 Å, order 0.29"], "charge_on_the_first_reactants_atoms_e": 0.07, "structure_Å": "In 0.00 0.00 0.00; C -0.84 -0.23 -2.09; H -0.99 -1.31 -2.23; H -1.80 0.27 -1.90; H -0.52 0.16 -3.07; C 0.59 -1.62 1.23; H -0.29 -2.07 1.71; H 1.27 -1.25 2.01; H 1.11 -2.38 0.62; Cl -0.84 2.01 0.83; Cl 2.01 0.71 -1.58; H 0.63 0.29 -1.99"}], "lowest_complexes_found": [{"what": "the reactants' complex", "enthalpy_over_the_free_reactants_at_298_K_kJ_mol": {"ωB97M-V": -30.7, "PW6B95-D3(BJ)": -29.2, "PBE0-D3(BJ)": -33.1, "r²SCAN-D4": -36.3, "range": "7.1 kJ/mol, 22% of their mean size", "signs": "agree"}, "entropy_at_298_K_J_mol_K": -125.6, "parting": ["In–C 2.12 Å, order 1.08", "H–Cl 1.31 Å, order 0.87"], "forming": ["In–Cl 2.89 Å, order 0.26", "H–C 3.85 Å, order 0.00"], "charge_on_the_first_reactants_atoms_e": -0.08}]}], "rates": {"°C": [100, 200, 300, 400], "log10_rate_constant_cm3_per_molecule_and_s": {"ωB97M-V": [-18.4, -17.3, -16.5, -15.9], "PW6B95-D3(BJ)": [-18.1, -17.0, -16.3, -15.7], "PBE0-D3(BJ)": [-16.5, -15.8, -15.3, -14.9], "r²SCAN-D4": [-15.5, -15.0, -14.6, -14.3], "CCSD(T)": [-18.5, -17.3, -16.5, -16.0], "range": [3.0, 2.3, 1.9, 1.7]}, "ωB97M-V_log10_chance_per_collision": [-9.0, -7.9, -7.2, -6.7], "ωB97M-V_limited_at_300_°C_by": "a saddle", "ωB97M-V_tunnelling_factor_at_the_highest_saddle": [2.2, 1.6, 1.4, 1.3]}, "run_times": ["search over shapes, conformers and spins, with the learned potential OrbMol-v2, 4 runs (2 to 10 atoms): 9 to 24 s each on 4 vCPUs (AMD EPYC, Intel Xeon).", "ωB97X-D3(BJ) relaxations and vibrations, and single points in four functionals, in PySCF, 3 runs (2 to 10 atoms): 8 to 224 s each on 4 vCPUs (AMD EPYC).", "ωB97X-D3(BJ) relaxations and vibrations, and single points in four functionals, in PySCF (7 atoms): 74 s on 8 vCPUs (AMD EPYC).", "search for a reaction's path, with the learned potential OrbMol-v2, 2 runs (12 atoms): 180 to 452 s each on 16 vCPUs (AMD EPYC).", "ωB97X-D3(BJ) saddle search and vibrations, and single points in four functionals, in PySCF (12 atoms): 1,313 s on 8 vCPUs (Intel Xeon).", "ωB97X-D3(BJ) relaxation of a complex, its vibrations, and single points in four functionals, in PySCF (12 atoms): 579 s on 8 vCPUs (Intel Xeon).", "CCSD(T) in a triple-zeta basis, and MP2 in that and a quadruple-zeta one, in PySCF (12 atoms): 397 s on 16 vCPUs (AMD EPYC).", "CCSD(T) in a triple-zeta basis, and MP2 in that and a quadruple-zeta one, in PySCF, 2 runs (7 to 10 atoms): 185 to 387 s each on 8 vCPUs (AMD EPYC).", "CCSD(T) in a triple-zeta basis, and MP2 in that and a quadruple-zeta one, in PySCF, 2 runs (2 to 5 atoms): 4 to 7 s each on 4 vCPUs (AMD EPYC)."]}